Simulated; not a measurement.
{"formula": "Nb5Rh6Ga", "space_group": "Immm", "property": "Bader charges", "method": {"name": "r²SCAN, with Bader's analysis of the density", "program": "our DFT code", "known_error": "In our tests on over 100 crystals, our DFT code's and VASP's mean charges of an element differed by 0.01 e in the median, and by about 0.3 e at most, in perchlorates, where our DFT code's match a calculation with all the electrons."}, "notes": ["Sites are numbered by element in the order of the structure's list, and are given only where an element's atoms differ by 0.05 e or more.", "A Bader charge is not an oxidation state: in a salt it's usually smaller, and in an alloy it also counts how the atoms share the space.", "Our own script averages the atoms' charges, and gives any maximum of the density on a bond between two like atoms of a non-metal or metalloid to those atoms.", "Electrons between the atoms, as in an electride, count as an atom's unless the density has a maximum there."], "structure": {"cell": {"a": 4.125, "b": 7.305, "c": 12.233}, "sites": [["Nb", "2a", 0, 0, 0], ["Nb", "4i", 0, 0, 0.3183], ["Nb", "4j", 0.5, 0, 0.1446], ["Rh", "4h", 0, 0.215, 0.5], ["Rh", "8l", 0, 0.2661, 0.1673], ["Ga", "2d", 0.5, 0, 0.5]], "relaxed_in": "r²SCAN", "starting_structure": "a guess, made by putting other elements into another crystal's structure, and relaxing or resizing it with learned potentials"}, "values": {"mean_charges_e": {"Nb": 1.11, "Rh": -1.0, "Ga": 0.4}, "charges_of_unlike_sites_e": {"Nb1": 0.87, "Nb2": 1.32, "Nb3": 1.03}, "mean_basin_volumes_Å3": {"Nb": 13.3, "Rh": 17.6, "Ga": 11.8}}, "ground_state": {"method": "r²SCAN", "program": "our DFT code", "energy_above_hull_meV_per_atom": 0, "magnetic_order": "none"}, "run_times": {"this_property": ["Our DFT code, r²SCAN single point with Bader charges (12 atoms, 480 k-points): 51 s on 4 vCPUs (AMD EPYC)."]}}